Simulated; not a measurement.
{"formula": "RaNbF6", "space_group": "C2/m", "property": "effective masses", "method": {"name": "r²SCAN without spin–orbit coupling or phonons, as the bare bands' conductivity masses, averaged over each edge's carriers at 300 K", "program": "The DFT code and BoltzTraP2 26.3.1"}, "notes": ["A carrier's mass is the harmonic mean over directions.", "The distance to the next band is the least at one k-point, among the states within 0.1 eV of the edge.", "A density-of-states mass is that of one band with both spins which would hold as many carriers.", "Spin–orbit coupling on its heavy atoms can change the masses markedly.", "The moments are held in their order, which a real crystal may have lost at 300 K. Another order, even of nearly the same energy, can halve or double a heavy mass.", "Values are capped at 50 mₑ. A heavier mass is only rough, and the interpolation's noise can make it far too light.", "Coordinates of k are in the reciprocal axes of the conventional cell.", "The remaining notes are on the crystal's structure and ground state.", "Nearly all the compounds of Ra from which the hull is built are copies of like elements' compounds, so a missing competing phase is likelier than usual.", "r²SCAN can choose the wrong magnetic order, or give one to a crystal that really has none."], "caution": "Some of these results are doubtful; see the notes after them.", "values": {"electron_mass_mₑ": 11, "electron_masses_by_direction_mₑ": {"at 16° from the normal to the bc plane": 9.4, "at 16° from c": 11, "along b": 12}, "electron_density_of_states_mass_mₑ": 6.7, "effective_density_of_conduction_states_at_300_K_per_cm3": 4.3e+20, "conduction_bottom_at": "zone-boundary point k = (0.5, 0.5, −0.5)", "distance_to_the_next_conduction_band_of_its_spin_eV": 0.03, "distance_to_the_conduction_bottom_of_the_other_spin_eV": 0.45, "hole_mass_mₑ": 49, "hole_masses_by_direction_mₑ": {"at 11° from the normal to the ab plane": 27, "at 11° from a": "over 50", "along b": "over 50"}, "hole_density_of_states_mass_mₑ": 22, "effective_density_of_valence_states_at_300_K_per_cm3": 2.6e+21, "valence_top_at": "zone-boundary point k = (1, 0, −0.5)", "distance_to_the_next_valence_band_of_its_spin_eV": "over 3", "distance_to_the_valence_top_of_the_other_spin_eV": "over 3"}, "structure": {"cell": {"a": 6.818, "b": 7.777, "c": 4.926, "beta": 100.96}, "sites": [["Ra", "2a", 0, 0, 0], ["Nb", "2d", 0, 0.5, 0.5], ["F", "4i", 0.2182, 0, 0.5647], ["F", "8j", 0.1023, 0.3198, 0.7721]], "relaxed_in": "r²SCAN", "starting_structure": "a guess, made by putting other elements into another crystal's structure, with its cell estimated from like compounds, by learned potentials and a fit to DFT's volumes"}, "ground_state": {"method": "r²SCAN", "program": "dft", "energy_above_hull_meV_per_atom": 0, "magnetic_order": "ferromagnetic", "kind_of_order_is_decided_in_this_method": false}, "notes_on_the_results": {"notes": ["Holes, whose edge lies at the zone-boundary point k = (1, 0, −0.5): 26.8 mₑ at 11° from the normal to the ab plane, 55 at 11° from a and 180 along b, with a harmonic mean of 49.2. Their density-of-states mass, that of one band with both spins which would hold as many carriers as all their valleys do, is 21.9 mₑ. At the edge's own wavevector, the next band of its spin lies 5.36 eV lower. Among the states within 0.1 eV of the edge, that vertical distance falls to about 5.06 eV. The other spin's edge lies about 5.09 eV lower.", "HSE06 puts the valence top near k = (0.01, 0.63, 0.5), so the holes' masses may differ from these.", "The gap of these bands, 0.76 eV, is well under HSE06's, 2.28, so their edges may be other states than the real ones, or have other shapes.", "The remaining notes are on the crystal's structure and ground state.", "The magnetic order is undecided, since the lowest states are too close to rank with confidence.", "The gap depends on the order: in r²SCAN and on the same k-points, another state, with opposed spins and no net moment, has a gap that is 0.07 eV wider.", "Without a U, the gap in r²SCAN of a compound with moments on an open d shell can be several times too narrow."], "on_the_method": {"known_error": "We have no test on magnets or on bands as narrow as its electrons' and holes', whose masses depend strongly on the functional, and whose real carriers often hop as small polarons."}}, "run_times": {"this_property": ["r²SCAN single point with band energies, 5 runs (8 atoms, 320 k-points, spin-polarised): from 21 s (bands at 185 k-points) to 33 s (bands at 320 k-points) on 16 vCPUs, summing to 2.2 min.", "BoltzTraP2, band interpolation and Boltzmann transport (8 atoms, 4 bands, 270 irreducible k-points): 5 s on 4 vCPUs (Intel Xeon).", "Together these used 36 vCPU-minutes."]}}